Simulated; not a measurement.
{"material": "I4₁md TaAs(001) on Pm-3m Sr₃BiN(100)", "family": "metals on semiconductors and insulators", "design": {"substrate": "Sr3BiN", "film": "TaAs", "fit": 1}, "method": "One abrupt interface between two stoichiometric slabs in vacuum, at 0 K, with the film strained to the substrate. The bulk runs that line the slabs up are on that build too, but HSE06's edges are from an earlier one, and keep the places that they have there against the middle of r²SCAN+rVV10's gap. Indices are on the axes of each space group's standard setting. Each crystal was relaxed beforehand in r²SCAN+rVV10 in VASP. The learned potential PET-MAD ranked its faces and endings, and with D3 chose the arrangement, and but for magnetic metals and some other magnets set the film's thinning and inner displacements and each slab's far face, which DFT holds as they are. On earlier builds of our DFT code (PAW, 480 eV, dipole correction), r²SCAN+rVV10 first relaxed up to 6 Å on each side of the interface, and the same atoms of each slab alone, for up to three pairs of endings. The reported pair is the one that then had the highest work of separation less the cost of its two cuts, which is the potential's less what the bare slabs gain in DFT. The (001) of TaAs is cut with its metal outermost, but the search's bare slab has ended with its outer bilayer slid and turned over, so that each Ta lies over an atom of As in the next bilayer, and each As over one of Ta, and its joined cell hasn't. The film is therefore joined to the substrate again. That cell ends 1.02 J/m² below the first, so it's reported, and its positions from the learned potential are that placing's. In the reported joined cell, TaAs's outer plane is wholly of As. Both bare slabs are the search's own, and may not be their lowest. Band edges are those of the unstrained bulk crystals in HSE06, plus any spin–orbit shift, lined up by the atoms' potentials in each slab's middle, and followed to the interface along any field there. The spin–orbit shifts of Sr₃BiN are HSE06's own, on that build. They're how far the whole zone's edges move, against the mean potential, when the coupling is turned on.", "check_against_measurements": {"summary": "The barriers were compared with published measurements on 249 pairs, whatever face was measured and with a pair's two barriers related by its measured gap, and were 0.45 eV off for electrons and 0.53 for holes (root mean square), with the largest misses on wide gaps. Their differences between two substrates under one metal beat predicting none, though for electrons only narrowly without the gaps of over 5 eV, but those between two metals on one substrate didn't: they were 0.44 eV off against 0.38, though 70% of those measured at 0.2 eV or more had the right sign. The works were compared with those of 62 pairs, mostly from liquid drops on ceramics or glass and then raised by 28% (the median by which the solid metals' calculated surface energies exceed their liquids' measured surface tensions), and were 0.76 J/m² too high on average, most of all on nitrides, SiC and diamond, and their differences were worse than predicting none (1.04 against 0.54 J/m²). The dipole is unchecked. Where two metals' barriers were calculated to differ by 0.65 eV or more, the measured difference was typically a third of that, so a ranking of metals is the calculation's, and may not hold in real contacts. The 25 electron barriers that were calculated at 0.6 eV or less, with 1.5 eV or more for holes, were 0.5 eV too low on average. About a fifth of the library was added after this comparison: most of its magnets, ordered alloys and semimetals, every crystal of over 24 atoms, and those with Pr, Nd or a noble gas. Eleven electron barriers with those metals, seven of them Cr's, were then 0.77 eV off, or 0.43 without Cr on BN, which was 2.2 eV too low. Three more were stopped unfinished.", "properties": {"electron barrier": {"bar": "missed, with an error in a change of substrate of 0.63 eV, against a bar of 0.40 and 1.31 for predicting no change", "least_change_taken_as_resolved": "0.65 eV"}, "hole barrier": {"bar": "missed, with an error in a change of substrate of 0.80 eV, against a bar of 0.40 and 1.71 for predicting no change", "least_change_taken_as_resolved": "0.8 eV"}}, "failed": {"a barrier's change between two metals on one substrate": "an error of 0.44 eV, against a bar of 0.40 and 0.38 for predicting no change", "work of separation": "an error in a change of 1.04 J/m², against a bar of 0.45 and 0.54 for predicting no change"}}, "known_limit": "Against measurements of liquid metals on crystals with a gap, this method's works of separation did worse than predicting no change. They are those of ideal, clean faces, and can be many times the measured ones, above all on diamond, SiC and nitrides.", "warnings": ["Nothing tests how far the two crystals would react in time, or whether this interface could be grown. Other faces, endings or oxygen contents can give very different values."], "caution": "Some of these results are doubtful; see the notes after them.", "substrate": {"formula": "Sr3BiN", "space_group": "Pm-3m", "lattice_lengths_A": [5.209, 5.209, 5.209], "face": "(100)", "cells_in_the_ending": 2, "outer_planes_before_relaxing": "Sr₂N, Sr₂Bi₂ at 2.6 Å", "on_the_relaxed_bare_face": "each element's outermost atom lies at a depth of 0.0 Å for Sr, 0.1 Å for N and 2.4 Å for Bi", "hse06_gap_eV": 0.58, "r2scan_rvv10_gap_without_spin_orbit_coupling_eV": 0.55, "spin_orbit_coupling_included": true, "bare_ionisation_energy_eV": 2.09, "bare_electron_affinity_eV": 1.51}, "film": {"formula": "TaAs", "space_group": "I4_1md", "lattice_lengths_A": [3.437, 3.437, 11.67], "face": "(001)", "cells_in_the_ending": 1, "outer_planes_before_relaxing": "Ta, As at 1.0 Å, Ta at 2.9 Å", "on_the_relaxed_bare_face": "each element's outermost atom lies at a depth of 0.0 Å for As and 1.0 Å for Ta", "note": "The lattice lengths are the unstrained crystal's, and the bare levels the strained film's.", "bare_work_function_eV": 4.35}, "fit": "9 cells of TaAs(001) on 4 of Sr₃BiN(100), with [010] along [001], in 108.5 Å² and 172 atoms; the film is strained by +1.0% and +1.0% in the plane and −0.7% along its normal", "values": {"electron_barrier_eV": null, "hole_barrier_eV": null, "work_of_separation_J_per_m2": 0.85, "shortest_distance_across_A": 1.86, "interface_dipole_eV": null}, "standard_errors": {"electron_barrier_eV": null, "hole_barrier_eV": null, "interface_dipole_eV": null}, "definitions": {"electron_barrier_eV": "The substrate's conduction edge less the Fermi level.", "hole_barrier_eV": "The Fermi level less the substrate's valence edge.", "work_of_separation_J_per_m2": "The energy to part the interface into two relaxed slabs, with the film still strained.", "shortest_distance_across_A": "The shortest distance between an atom of the substrate and one of the film.", "interface_dipole_eV": "How far joining raises the film's levels against the substrate's, from where a common vacuum level puts them.", "standard_errors": "Rough allowances for a field in a slab, charge in r²SCAN's bands or a semimetal's gap on the k-mesh. They aren't statistical, and leave out the method's own error."}, "search": ["the learned potential PET-MAD, with D3's dispersion, relaxed 32 placings, and has a work of separation of −0.33 J/m² for the first joined cell, against its own bare slabs", "Sr₃BiN(100) is made neutral by a partly filled outer plane, and ends, before relaxing and in 2 cells of its face, in Sr₂N, Sr₂Bi₂ at 2.6 Å", "TaAs ends, before relaxing and in one cell of its face, in Ta, As at 1.0 Å, Ta at 2.9 Å"], "other_endings": [], "bonding": "shortest distance across 1.86 Å (As–N, the film's atom first); contacts within 1.17 times their covalent radii and 0.7 Å of both atoms' shortest: As–N 0.9 per nm² at 1.86 Å, As–Sr 7.4 per nm² at 3.05–3.54 Å, Ta–Sr 1.8 per nm² at 3.51–3.55 Å", "structure": {"cell_A": [[0.0, 10.418, 0.0], [-10.418, 0.0, 0.0], [0.0, 0.0, 51.2]], "symbols": "Sr Sr N Sr Bi Sr Bi Sr Sr N Sr Sr N Sr Bi Sr Bi Sr Sr N Sr Sr N Sr Bi Sr Bi Sr Sr N Sr Sr N Sr Bi Sr Bi Sr Sr N Sr Sr N Sr Bi Sr Bi Sr Sr N Sr Sr N Sr Bi Sr Bi Sr Sr N Sr Sr N Sr Bi Sr Bi Sr Sr N Sr Sr N Sr Bi Sr Bi Sr Sr N Sr Sr N Sr Bi Sr Bi Sr Sr N Sr Sr N Sr Bi Sr Bi Sr Sr N As Ta As Ta As Ta As Ta As Ta As Ta As Ta As Ta As Ta As Ta As Ta As Ta As Ta As Ta As Ta As Ta As Ta As Ta As Ta As Ta As Ta As Ta As Ta As Ta As Ta As Ta As Ta As Ta As Ta As Ta As Ta As Ta As Ta As Ta As Ta As Ta", "substrate_atoms": 100, "positions_from_the_learned_potential_A": [[-0.29, 2.61, 6.75], [-3.16, 0.0, 6.63], [-2.52, 2.59, 6.72], [-2.96, 2.6, 9.16], [-10.41, 10.42, 9.08], [-7.6, 2.6, 9.24], [-5.25, 10.42, 9.4], [-0.03, 2.6, 11.66], [-2.58, 0.0, 11.76], [-2.6, 2.6, 11.83], [-5.19, 2.6, 11.89], [-7.84, 0.0, 11.77], [-7.81, 2.6, 11.7], [-2.6, 2.6, 14.38], [0.0, 0.0, 14.38], [-7.81, 2.6, 14.38], [-5.21, 0.0, 14.38], [0.0, 2.6, 16.99], [-2.6, 0.0, 16.99], [-2.6, 2.6, 16.99], [-5.21, 2.6, 16.99], [-7.81, 0.0, 16.99], [-7.81, 2.6, 16.99], [-2.6, 2.6, 19.59], [0.0, 0.0, 19.59], [-7.81, 2.6, 19.59], [-5.21, 0.0, 19.59], [0.0, 2.6, 22.2], [-2.6, 0.0, 22.2], [-2.6, 2.6, 22.2], [-5.21, 2.6, 22.2], [-7.81, 0.0, 22.2], [-7.81, 2.6, 22.2], [-2.6, 2.6, 24.8], [0.0, 0.0, 24.8], [-7.81, 2.6, 24.8], [-5.21, 0.0, 24.8], [-10.4, 2.6, 27.29], [-2.62, 0.0, 27.4], [-2.6, 2.6, 27.48], [-5.24, 2.6, 27.52], [-7.81, 0.0, 27.41], [-7.81, 2.6, 27.38], [-2.39, 2.6, 29.92], [-0.04, 0.0, 29.79], [-8.16, 2.61, 30.01], [-5.19, 10.42, 30.1], [-5.45, 2.6, 32.37], [-8.32, 0.0, 32.52], [-7.69, 2.6, 32.44], [-0.29, 7.81, 6.75], [-3.16, 5.21, 6.63], [-2.52, 7.8, 6.72], [-2.96, 7.81, 9.16], [-10.41, 5.21, 9.08], [-7.6, 7.81, 9.24], [-5.25, 5.21, 9.4], [-0.03, 7.81, 11.66], [-2.58, 5.21, 11.76], [-2.6, 7.81, 11.83], [-5.19, 7.81, 11.89], [-7.84, 5.21, 11.77], [-7.81, 7.81, 11.7], [-2.6, 7.81, 14.38], [0.0, 5.21, 14.38], [-7.81, 7.81, 14.38], [-5.21, 5.21, 14.38], [0.0, 7.81, 16.99], [-2.6, 5.21, 16.99], [-2.6, 7.81, 16.99], [-5.21, 7.81, 16.99], [-7.81, 5.21, 16.99], [-7.81, 7.81, 16.99], [-2.6, 7.81, 19.59], [0.0, 5.21, 19.59], [-7.81, 7.81, 19.59], [-5.21, 5.21, 19.59], [0.0, 7.81, 22.2], [-2.6, 5.21, 22.2], [-2.6, 7.81, 22.2], [-5.21, 7.81, 22.2], [-7.81, 5.21, 22.2], [-7.81, 7.81, 22.2], [-2.6, 7.81, 24.8], [0.0, 5.21, 24.8], [-7.81, 7.81, 24.8], [-5.21, 5.21, 24.8], [-10.4, 7.81, 27.29], [-2.62, 5.21, 27.4], [-2.6, 7.81, 27.48], [-5.24, 7.81, 27.52], [-7.81, 5.21, 27.41], [-7.81, 7.81, 27.38], [-2.39, 7.81, 29.92], [-0.04, 5.21, 29.79], [-8.16, 7.82, 30.01], [-5.19, 5.21, 30.1], [-5.45, 7.81, 32.37], [-8.32, 5.21, 32.52], [-7.69, 7.81, 32.44], [-6.85, 0.09, 44.57], [-8.59, 8.77, 43.62], [-5.12, 0.09, 41.62], [-6.86, 8.77, 40.66], [-5.12, 8.77, 38.76], [-6.86, 7.03, 37.8], [-6.86, 0.09, 35.01], [-8.6, 8.77, 36.06], [-10.32, 0.09, 44.57], [-1.64, 8.77, 43.62], [-8.59, 0.09, 41.62], [-10.33, 8.77, 40.66], [-8.59, 8.77, 38.76], [-10.33, 7.03, 37.8], [-10.33, 0.09, 35.01], [-1.65, 8.77, 36.06], [-3.38, 0.09, 44.57], [-5.11, 8.77, 43.62], [-1.65, 0.09, 41.62], [-3.39, 8.77, 40.66], [-1.65, 8.77, 38.76], [-3.39, 7.03, 37.8], [-3.39, 0.09, 35.01], [-5.12, 8.77, 36.06], [-6.85, 7.03, 44.57], [-8.59, 5.29, 43.62], [-5.12, 7.03, 41.62], [-6.86, 5.3, 40.66], [-5.12, 5.3, 38.76], [-6.86, 3.56, 37.8], [-6.86, 7.03, 35.01], [-8.6, 5.3, 36.06], [-10.32, 7.03, 44.57], [-1.64, 5.29, 43.62], [-8.59, 7.03, 41.62], [-10.33, 5.3, 40.66], [-8.59, 5.3, 38.76], [-10.33, 3.56, 37.8], [-10.33, 7.03, 35.01], [-1.65, 5.3, 36.06], [-3.38, 7.03, 44.57], [-5.11, 5.29, 43.62], [-1.65, 7.03, 41.62], [-3.39, 5.3, 40.66], [-1.65, 5.3, 38.76], [-3.39, 3.56, 37.8], [-3.39, 7.03, 35.01], [-5.12, 5.3, 36.06], [-6.85, 3.56, 44.57], [-8.59, 1.82, 43.62], [-5.12, 3.56, 41.62], [-6.86, 1.82, 40.66], [-5.12, 1.82, 38.76], [-6.86, 0.09, 37.8], [-6.86, 3.56, 35.01], [-8.6, 1.82, 36.06], [-10.32, 3.56, 44.57], [-1.64, 1.82, 43.62], [-8.59, 3.56, 41.62], [-10.33, 1.82, 40.66], [-8.59, 1.82, 38.76], [-10.33, 0.09, 37.8], [-10.33, 3.56, 35.01], [-1.65, 1.82, 36.06], [-3.38, 3.56, 44.57], [-5.11, 1.82, 43.62], [-1.65, 3.56, 41.62], [-3.39, 1.82, 40.66], [-1.65, 1.82, 38.76], [-3.39, 0.09, 37.8], [-3.39, 3.56, 35.01], [-5.12, 1.82, 36.06]], "relaxed_positions_A": [[-0.29, 2.61, 6.75], [-3.16, 0.0, 6.63], [-2.52, 2.59, 6.72], [-2.96, 2.6, 9.16], [-10.41, 10.42, 9.08], [-7.6, 2.6, 9.24], [-5.25, 10.42, 9.4], [-0.03, 2.6, 11.66], [-2.58, 0.0, 11.76], [-2.6, 2.6, 11.83], [-5.19, 2.6, 11.89], [-7.84, 0.0, 11.77], [-7.81, 2.6, 11.7], [-2.6, 2.6, 14.38], [0.0, 0.0, 14.38], [-7.81, 2.6, 14.38], [-5.21, 0.0, 14.38], [0.0, 2.6, 16.99], [-2.6, 0.0, 16.99], [-2.6, 2.6, 16.99], [-5.21, 2.6, 16.99], [-7.81, 0.0, 16.99], [-7.81, 2.6, 16.99], [-2.6, 2.6, 19.59], [0.0, 0.0, 19.59], [-7.81, 2.6, 19.59], [-5.21, 0.0, 19.59], [0.0, 2.6, 22.2], [-2.6, 0.0, 22.2], [-2.6, 2.6, 22.2], [-5.21, 2.6, 22.2], [-7.81, 0.0, 22.2], [-7.81, 2.6, 22.2], [-2.6, 2.6, 24.8], [0.0, 0.0, 24.8], [-7.81, 2.6, 24.8], [-5.21, 0.0, 24.8], [-10.39, 2.57, 27.3], [-2.61, -0.03, 27.41], [-2.58, 2.58, 27.48], [-5.2, 2.58, 27.5], [-7.77, -0.05, 27.44], [-7.78, 2.58, 27.35], [-2.38, 2.59, 29.96], [-0.01, -0.05, 29.71], [-8.0, 2.6, 29.91], [-5.19, 10.35, 30.05], [-5.53, 2.42, 32.57], [-8.65, 0.2, 32.5], [-7.87, 2.5, 32.34], [-0.29, 7.81, 6.75], [-3.16, 5.21, 6.63], [-2.52, 7.8, 6.72], [-2.96, 7.81, 9.16], [-10.41, 5.21, 9.08], [-7.6, 7.81, 9.24], [-5.25, 5.21, 9.4], [-0.03, 7.81, 11.66], [-2.58, 5.21, 11.76], [-2.6, 7.81, 11.83], [-5.19, 7.81, 11.89], [-7.84, 5.21, 11.77], [-7.81, 7.81, 11.7], [-2.6, 7.81, 14.38], [0.0, 5.21, 14.38], [-7.81, 7.81, 14.38], [-5.21, 5.21, 14.38], [0.0, 7.81, 16.99], [-2.6, 5.21, 16.99], [-2.6, 7.81, 16.99], [-5.21, 7.81, 16.99], [-7.81, 5.21, 16.99], [-7.81, 7.81, 16.99], [-2.6, 7.81, 19.59], [0.0, 5.21, 19.59], [-7.81, 7.81, 19.59], [-5.21, 5.21, 19.59], [0.0, 7.81, 22.2], [-2.6, 5.21, 22.2], [-2.6, 7.81, 22.2], [-5.21, 7.81, 22.2], [-7.81, 5.21, 22.2], [-7.81, 7.81, 22.2], [-2.6, 7.81, 24.8], [0.0, 5.21, 24.8], [-7.81, 7.81, 24.8], [-5.21, 5.21, 24.8], [-10.36, 7.79, 27.31], [-2.6, 5.18, 27.4], [-2.57, 7.79, 27.47], [-5.2, 7.77, 27.55], [-7.77, 5.19, 27.4], [-7.78, 7.77, 27.44], [-2.31, 7.77, 29.91], [0.0, 5.18, 29.73], [-7.98, 7.68, 30.12], [-5.14, 5.14, 30.04], [-5.13, 7.76, 32.38], [-8.64, 4.86, 32.62], [-7.48, 7.4, 32.71], [-6.93, 0.2, 44.54], [-8.67, 8.88, 43.59], [-5.2, 0.2, 41.59], [-6.94, 8.89, 40.63], [-5.19, 8.91, 38.7], [-6.95, 7.15, 37.8], [-6.88, 0.22, 34.99], [-8.65, 8.85, 36.04], [-10.4, 0.2, 44.54], [-1.72, 8.88, 43.59], [-8.67, 0.2, 41.59], [-10.41, 8.89, 40.63], [-8.69, 8.9, 38.72], [-10.43, 7.15, 37.76], [-10.44, 0.21, 35.03], [-1.77, 8.88, 36.03], [-3.46, 0.2, 44.54], [-5.19, 8.88, 43.59], [-1.73, 0.2, 41.59], [-3.47, 8.89, 40.63], [-1.73, 8.89, 38.73], [-3.44, 7.15, 37.75], [-3.56, 0.18, 34.96], [-5.33, 8.77, 36.02], [-6.93, 7.15, 44.54], [-8.67, 5.41, 43.59], [-5.2, 7.15, 41.59], [-6.94, 5.41, 40.63], [-5.19, 5.4, 38.7], [-6.95, 3.66, 37.79], [-7.19, 7.23, 34.54], [-8.61, 5.52, 36.06], [-10.4, 7.15, 44.54], [-1.72, 5.41, 43.59], [-8.67, 7.15, 41.59], [-10.41, 5.41, 40.63], [-8.69, 5.39, 38.72], [-10.43, 3.65, 37.79], [-10.45, 7.15, 34.95], [-1.77, 5.43, 36.03], [-3.46, 7.15, 44.54], [-5.19, 5.41, 43.59], [-1.73, 7.15, 41.59], [-3.47, 5.41, 40.63], [-1.73, 5.41, 38.73], [-3.43, 3.66, 37.77], [-3.45, 7.15, 34.93], [-5.33, 5.55, 36.01], [-6.93, 3.68, 44.54], [-8.67, 1.94, 43.59], [-5.2, 3.68, 41.59], [-6.94, 1.94, 40.63], [-5.2, 1.93, 38.73], [-6.96, 0.21, 37.76], [-6.93, 3.71, 35.04], [-8.66, 1.98, 35.99], [-10.4, 3.68, 44.54], [-1.72, 1.94, 43.59], [-8.67, 3.68, 41.59], [-10.41, 1.94, 40.63], [-8.68, 1.94, 38.72], [-10.43, 0.23, 37.78], [-10.43, 3.71, 35.02], [-1.78, 1.95, 36.03], [-3.46, 3.68, 44.54], [-5.19, 1.94, 43.59], [-1.73, 3.68, 41.59], [-3.47, 1.94, 40.63], [-1.73, 1.94, 38.75], [-3.43, 0.21, 37.77], [-3.53, 3.72, 34.97], [-5.2, 1.96, 36.08]], "largest_force_eV_per_A": 0.055}, "notes_on_the_results": {"warnings": ["Sr₃BiN's bare levels, and so the dipole, are those of its partly filled plane, and may be far from a real surface's. So may the line-up, where the crystals hardly bond.", "The Fermi level has reached r²SCAN's own valence band, whose carriers hold it back, so the barriers are less sure. The edges are read just behind the relaxed atoms.", "TaAs has few states at its Fermi level, which its faces, strain or doping can therefore move, and it's calculated without spin–orbit coupling.", "The joined cell has rearranged, moving an atom of As in TaAs by 2.2 Å, and another search could end elsewhere.", "The crystals have begun to react or mix, and the values include that. These atoms have lost at least half of their shortest bonds to their own crystal, and are bonded to the other: 1 Sr of Sr₃BiN (from N to As).", "Alone, the slab of TaAs has rearranged, moving an atom of Ta by 2.1 Å, much as in the joined cell. Its bare levels are that slab's, and the work is measured against it.", "The second joined cell is one more placing, and not a full search. A lower joined cell would have a higher work, and could have another line-up and dipole. The comparison with measurements had each search's own bare slabs and joined cell, so it doesn't test a work that is found this way.", "The comparison with measurements had no search of the whole zone, and took every spin–orbit shift from r²SCAN, so it doesn't test how the edges of Sr₃BiN are found here."], "why_null": "Values of electron_barrier_eV, hole_barrier_eV and interface_dipole_eV that aren't known to be sound are left out."}, "run_times": ["structure search with the learned potential PET-MAD and D3 (172 atoms): 262 s on 16 vCPUs (AMD EPYC).", "r²SCAN+rVV10 potentials and edges of a bulk crystal in our DFT code (5 atoms): 5 s on 16 vCPUs (AMD EPYC).", "HSE06 band edges of a bulk crystal in our DFT code (5 atoms): 6 s on 16 vCPUs (AMD EPYC).", "r²SCAN+rVV10 relaxation of a slab in our DFT code, 3 runs (72 to 172 atoms): 142 to 1,520 s each on 16 vCPUs (AMD EPYC, Intel Xeon).", "r²SCAN+rVV10 single point of a slab in our DFT code (172 atoms): 556 s on 60 vCPUs (Intel Xeon).", "r²SCAN+rVV10 single point of a slab in our DFT code, 2 runs (72 to 100 atoms): 125 to 549 s each on 16 vCPUs (Intel Xeon).", "r²SCAN+rVV10 single point of a slab in our DFT code, 3 runs (100 to 172 atoms): 216 to 1,237 s each on 32 vCPUs (Intel Xeon).", "r²SCAN+rVV10 single point of a slab in our DFT code (72 atoms): 254 s on 16 vCPUs (Intel Xeon).", "potentials and band edges of a bulk crystal in our DFT code, in r²SCAN+rVV10 (5 atoms): 4 s on 16 vCPUs (AMD EPYC).", "search of a film's placings with the learned potential PET-MAD and D3 (172 atoms): 117 s on 16 vCPUs (AMD EPYC).", "r²SCAN+rVV10 relaxation of a slab in our DFT code (172 atoms): 954 s on 32 vCPUs (Intel Xeon).", "HSE06 band edges of Sr₃BiN, at listed points and over the zone, in our DFT code (5 atoms): 8 s on 16 vCPUs (AMD EPYC).", "HSE06 band edges of Sr₃BiN over the zone, without and with spin–orbit coupling, each started from r²SCAN, in our DFT code (5 atoms): 65 s on 16 vCPUs (Intel Xeon)."]}